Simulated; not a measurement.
{"material": "P4₃2₁2 ZnP₂(001) on Fd-3m Gd₂Ti₂O₇(100)", "family": "junctions of semiconductors and insulators", "design": {"substrate": "Gd2Ti2O7", "film": "ZnP2", "fit": 1}, "method": "One abrupt interface between two stoichiometric slabs in vacuum, at 0 K, with the film strained to the substrate. Indices are on the axes of each space group's standard setting. Each crystal was relaxed beforehand in r²SCAN+rVV10 in VASP. The learned potential PET-MAD ranked its faces and endings, and with D3 chose the arrangement, and but for magnetic metals and some other magnets set the film's thinning and inner displacements and each slab's far face, which DFT holds as they are. r²SCAN+rVV10 in our DFT code (PAW, 480 eV, dipole correction) relaxed up to 6 Å on each side of the interface, and the same atoms of each slab alone, for up to three pairs of endings. The values are those of the pair with the highest work of separation less the cost of its two cuts, which is the potential's less what the bare slabs gain in DFT. Band edges are those of the unstrained bulk crystals in HSE06, plus any spin–orbit shift from r²SCAN in VASP, lined up by the atoms' potentials in each slab's middle, and followed to the interface along any field there.", "check_against_measurements": {"summary": "The valence offsets were compared with published measurements on 103 pairs, whatever face was measured, and the conduction offsets on 40, many of them derived from measured gaps. They were 0.91 and 0.93 eV off (root mean square). Half of the valence offsets were within 0.38 eV, but 19 missed by over 1 eV, and the worst by 3.9 eV. Sorted afterwards, those with a face that is said to be made neutral by a partly filled plane, or with a warning of a field, did no better than predicting no change, and those with a gap of over 6 eV were about 1.2 eV off. The work and the dipole are unchecked. About a fifth of the library was added after this comparison: most of its magnets, ordered alloys and semimetals, every crystal of over 24 atoms, and those with Pr, Nd or a noble gas.", "properties": {"valence offset": {"bar": "missed, with a mean error in a change of 0.92 eV, against a bar of 0.35 and 1.76 for predicting no change", "least_change_taken_as_resolved": "0.95 eV"}, "conduction offset": {"bar": "missed, with a mean error in a change of 0.70 eV, against a bar of 0.35 and 1.42 for predicting no change", "least_change_taken_as_resolved": "0.95 eV"}}}, "known_limit": "Where our DFT code holds a lanthanide's 4f shell in the core, it uses pslibrary's PAW files with an added f projector. That projector was set by agreement with VASP, so a repeat in VASP isn't wholly independent.", "warnings": ["The 4f electrons of Gd are held in the core, as for a trivalent atom, by pslibrary's PAW files with an added f projector that was set by agreement with VASP.", "Nothing tests how far the two crystals would react in time, or whether this interface could be grown. Other faces, endings or oxygen contents can give very different values."], "caution": "Some of these results are doubtful; see the notes after them.", "substrate": {"formula": "Gd2Ti2O7", "space_group": "Fd-3m", "lattice_lengths_A": [10.132, 10.132, 10.132], "face": "(100)", "cells_in_the_ending": 1, "outer_planes_before_relaxing": "O, GdTi at 1.3 Å, O at 2.1 Å, O₄ at 2.5 Å (the cut goes through a plane of O₅, and leaves it partly filled, with O)", "on_the_relaxed_bare_face": "each element's outermost atom lies at a depth of 0.0 Å for O, 1.2 Å for Gd and 1.3 Å for Ti", "hse06_gap_eV": 4.49, "r2scan_rvv10_gap_without_spin_orbit_coupling_eV": 3.29, "spin_orbit_coupling_included": true, "bare_ionisation_energy_eV": 7.1, "bare_electron_affinity_eV": 2.61}, "film": {"formula": "ZnP2", "space_group": "P4_32_12", "lattice_lengths_A": [5.037, 5.037, 18.366], "face": "(001)", "cells_in_the_ending": 1, "outer_planes_before_relaxing": "ZnP, P₂ at 1.4 Å, ZnP at 2.7 Å", "on_the_relaxed_bare_face": "each element's outermost atom lies at a depth of 0.0 Å for P and 0.4 Å for Zn", "note": "The lattice lengths are the unstrained crystal's, and the bare levels the strained film's.", "hse06_gap_eV": 2.12, "r2scan_rvv10_gap_without_spin_orbit_coupling_eV": 1.59, "spin_orbit_coupling_included": true, "bare_ionisation_energy_eV": 5.41, "bare_electron_affinity_eV": 3.29}, "fit": "2 cells of ZnP₂(001) on 1 of Gd₂Ti₂O₇(100), with [1-10] along [011], in 51.3 Å² and 136 atoms; the film is strained by +0.6% and +0.6% in the plane and −0.4% along its normal", "values": {"valence_offset_eV": 2.06, "conduction_offset_eV": -0.31, "work_of_separation_J_per_m2": 0.76, "shortest_distance_across_A": 1.93, "interface_dipole_eV": 0.37, "alignment": "straddling (type I), with the lower conduction edge in ZnP₂ and the higher valence edge in ZnP₂"}, "standard_errors": {}, "definitions": {"valence_offset_eV": "The film's valence edge less the substrate's.", "conduction_offset_eV": "The film's conduction edge less the substrate's.", "work_of_separation_J_per_m2": "The energy to part the interface into two relaxed slabs, with the film still strained.", "shortest_distance_across_A": "The shortest distance between an atom of the substrate and one of the film.", "interface_dipole_eV": "How far joining raises the film's levels against the substrate's, from where a common vacuum level puts them."}, "search": ["the learned potential PET-MAD, with D3's dispersion, relaxed 96 placings of 2 pairs of endings, and has a work of separation of 0.84 J/m² for this one", "Gd₂Ti₂O₇ ends, before relaxing and in one cell of its face, in O, GdTi at 1.3 Å, O at 2.1 Å, O₄ at 2.5 Å (the cut goes through a plane of O₅, and leaves it partly filled, with O)", "ZnP₂ ends, before relaxing and in one cell of its face, in ZnP, P₂ at 1.4 Å, ZnP at 2.7 Å", "ZnP₂ is chiral, and the search may have laid it in either hand", "the potential has no spin, and was given Y in place of Gd"], "other_endings": ["in the same DFT with Gd₂Ti₂O₇ ending in O₂, GdTi at 1.3 Å, O at 2.1 Å, O₃ at 2.5 Å (the cut goes through a plane of O₅, and leaves it partly filled, with O₂), which ranks 0.29 J/m² behind: valence offset +3.66 eV, conduction offset +1.29 eV, dipole +0.12 eV and work of separation 0.62 J/m², with a bare ionisation energy of 8.96 eV for Gd₂Ti₂O₇ and Zn–O nearest across (its joined cell's furthest atom, of O, moved 0.86 Å; less sure, for charge in r²SCAN's own bands and a rearranged bare slab)"], "bonding": "shortest distance across 1.93 Å (Zn–O, the film's atom first); contacts within 1.17 times their covalent radii and 0.7 Å of both atoms' shortest: Zn–O 1.9 per nm² at 1.93 Å, P–Gd 1.9 per nm² at 3.15 Å", "structure": {"cell_A": [[7.165, 0.0, 0.0], [0.0, 7.165, 0.0], [0.0, 0.0, 53.76]], "symbols": "O Gd Ti O O O O O O Gd Gd Ti Ti O O O O O O O Gd Gd Ti Ti O O O O O O O Gd Gd Ti Ti O O O O O O O Gd Gd Ti Ti O O O O O O O Gd Gd Ti Ti O O O O O O O Gd Gd Ti Ti O O O O O O O Gd Gd Ti Ti O O O O O O Gd Ti O Zn P P P P Zn Zn P P P P Zn Zn P P P P Zn Zn P P P P Zn Zn P P P P Zn Zn P P P P Zn Zn P P P P Zn Zn P P P P Zn", "substrate_atoms": 88, "positions_from_the_learned_potential_A": [[5.51, 2.29, 6.89], [5.75, 0.44, 8.14], [5.38, 3.55, 8.14], [3.74, 4.0, 8.75], [3.88, 0.13, 9.04], [6.36, 5.14, 8.63], [1.28, 2.47, 9.17], [5.6, 2.27, 9.42], [0.01, 0.13, 9.77], [3.26, 2.05, 10.01], [3.55, 5.62, 10.4], [7.05, 5.51, 10.4], [0.16, 1.99, 10.45], [0.0, 3.74, 11.3], [3.57, 3.66, 11.56], [1.52, 5.79, 11.37], [5.84, 1.51, 11.78], [1.57, 1.57, 11.63], [5.59, 5.75, 11.43], [3.57, 7.15, 12.18], [1.84, 3.6, 12.89], [5.36, 3.55, 12.83], [5.39, 0.12, 12.87], [1.83, 0.04, 12.89], [0.0, 0.0, 13.66], [-0.0, 3.58, 14.13], [2.12, 1.46, 14.13], [5.04, 5.7, 14.13], [2.12, 5.7, 14.13], [5.04, 1.46, 14.13], [3.58, 3.58, 14.59], [-0.0, 5.37, 15.39], [-0.0, 1.79, 15.39], [3.58, 1.79, 15.39], [3.58, 5.37, 15.39], [3.58, -0.0, 16.19], [0.0, 0.0, 16.66], [5.04, 2.12, 16.66], [2.12, 5.04, 16.66], [5.04, 5.04, 16.66], [2.12, 2.12, 16.66], [-0.0, 3.58, 17.13], [5.37, -0.0, 17.93], [1.79, -0.0, 17.93], [1.79, 3.58, 17.93], [5.37, 3.58, 17.93], [3.58, 3.58, 18.73], [3.58, -0.0, 19.19], [5.7, 5.04, 19.19], [1.46, 2.12, 19.19], [5.7, 2.12, 19.19], [1.46, 5.04, 19.19], [0.0, 0.0, 19.66], [3.58, 1.79, 20.46], [3.58, 5.37, 20.46], [-0.0, 5.37, 20.46], [-0.0, 1.79, 20.46], [-0.0, 3.58, 21.26], [3.58, 3.58, 21.73], [1.46, 5.7, 21.73], [5.7, 1.46, 21.73], [1.46, 1.46, 21.73], [5.7, 5.7, 21.73], [3.58, 7.16, 22.19], [1.77, 3.64, 23.0], [5.41, 3.58, 22.96], [5.4, 7.13, 22.93], [1.78, 7.04, 22.98], [7.15, 7.14, 23.73], [7.15, 3.54, 24.28], [2.0, 1.45, 24.38], [5.12, 5.63, 24.21], [2.23, 5.68, 24.1], [5.1, 1.41, 24.45], [3.58, 3.47, 24.58], [6.89, 5.22, 25.75], [7.14, 1.58, 25.41], [3.48, 1.68, 25.4], [3.76, 5.22, 25.44], [3.57, 7.09, 26.12], [0.33, 7.11, 26.83], [2.03, 4.96, 26.49], [4.94, 4.79, 26.67], [2.81, 2.12, 27.16], [0.16, 3.2, 27.07], [2.17, 6.87, 27.79], [1.78, 3.61, 27.65], [1.95, 4.87, 29.0], [2.06, 0.04, 46.45], [5.61, 1.33, 46.87], [3.92, 1.05, 45.53], [3.74, 4.57, 45.48], [3.3, 2.8, 44.29], [4.51, 6.38, 44.14], [4.51, 2.9, 42.3], [3.31, 6.46, 42.14], [3.82, 4.72, 40.95], [3.86, 1.08, 40.92], [5.62, 0.59, 39.74], [2.05, 1.79, 39.57], [5.52, 1.8, 37.73], [1.95, 0.6, 37.57], [3.69, 1.1, 36.38], [3.75, 4.73, 36.35], [4.23, 6.49, 35.16], [3.04, 2.91, 35.0], [3.04, 6.39, 33.14], [4.24, 2.78, 33.02], [3.82, 4.55, 31.87], [3.64, 1.06, 31.74], [1.92, 1.48, 30.47], [5.5, 0.03, 30.8], [5.64, 3.63, 46.45], [2.03, 4.91, 46.87], [0.34, 4.63, 45.53], [0.16, 0.99, 45.48], [6.88, 6.39, 44.29], [0.92, 2.79, 44.14], [0.93, 6.48, 42.3], [6.9, 2.88, 42.14], [0.23, 1.14, 40.95], [0.28, 4.67, 40.92], [2.04, 4.17, 39.74], [5.63, 5.38, 39.57], [1.93, 5.38, 37.73], [5.53, 4.18, 37.57], [0.11, 4.68, 36.38], [0.17, 1.15, 36.35], [0.66, 2.9, 35.17], [6.62, 6.51, 35.0], [6.62, 2.79, 33.18], [0.67, 6.41, 33.02], [0.21, 1.0, 31.81], [0.05, 4.62, 31.84], [5.54, 4.89, 30.48], [1.93, 3.95, 30.68]], "relaxed_positions_A": [[5.51, 2.29, 6.89], [5.75, 0.44, 8.14], [5.38, 3.55, 8.14], [3.74, 4.0, 8.75], [3.88, 0.13, 9.04], [6.36, 5.14, 8.63], [1.28, 2.47, 9.17], [5.6, 2.27, 9.42], [0.01, 0.13, 9.77], [3.26, 2.05, 10.01], [3.55, 5.62, 10.4], [7.05, 5.51, 10.4], [0.16, 1.99, 10.45], [0.0, 3.74, 11.3], [3.57, 3.66, 11.56], [1.52, 5.79, 11.37], [5.84, 1.51, 11.78], [1.57, 1.57, 11.63], [5.59, 5.75, 11.43], [3.57, 7.15, 12.18], [1.84, 3.6, 12.89], [5.36, 3.55, 12.83], [5.39, 0.12, 12.87], [1.83, 0.04, 12.89], [0.0, 0.0, 13.66], [0.0, 3.58, 14.13], [2.12, 1.46, 14.13], [5.04, 5.7, 14.13], [2.12, 5.7, 14.13], [5.04, 1.46, 14.13], [3.58, 3.58, 14.59], [0.0, 5.37, 15.39], [0.0, 1.79, 15.39], [3.58, 1.79, 15.39], [3.58, 5.37, 15.39], [3.58, 0.0, 16.19], [0.0, 0.0, 16.66], [5.04, 2.12, 16.66], [2.12, 5.04, 16.66], [5.04, 5.04, 16.66], [2.12, 2.12, 16.66], [0.0, 3.58, 17.13], [5.37, 0.0, 17.93], [1.79, 0.0, 17.93], [1.79, 3.58, 17.93], [5.37, 3.58, 17.93], [3.58, 3.58, 18.73], [3.58, 0.0, 19.19], [5.7, 5.04, 19.19], [1.46, 2.12, 19.19], [5.7, 2.12, 19.19], [1.46, 5.04, 19.19], [0.0, 0.0, 19.66], [3.58, 1.79, 20.46], [3.58, 5.37, 20.46], [0.0, 5.37, 20.46], [0.0, 1.79, 20.46], [0.0, 3.58, 21.26], [3.58, 3.58, 21.73], [1.46, 5.7, 21.73], [5.7, 1.46, 21.73], [1.46, 1.46, 21.73], [5.7, 5.7, 21.73], [3.58, 7.16, 22.19], [1.77, 3.65, 23.03], [5.41, 3.57, 23.0], [5.41, 7.13, 22.95], [1.79, 7.06, 22.98], [7.15, 7.16, 23.7], [7.16, 3.55, 24.35], [2.01, 1.45, 24.38], [5.12, 5.64, 24.24], [2.22, 5.7, 24.12], [5.1, 1.42, 24.44], [3.58, 3.48, 24.59], [6.87, 5.2, 25.87], [7.15, 1.58, 25.48], [3.48, 1.69, 25.41], [3.73, 5.24, 25.46], [3.58, 7.1, 26.12], [0.34, 7.11, 26.91], [2.03, 4.94, 26.52], [4.87, 4.77, 26.72], [2.79, 2.12, 27.14], [0.15, 3.23, 27.15], [2.22, 6.87, 27.89], [1.79, 3.61, 27.72], [1.97, 4.88, 29.04], [2.06, 0.12, 46.51], [5.6, 1.41, 46.93], [3.92, 1.13, 45.59], [3.74, 4.65, 45.54], [3.3, 2.88, 44.35], [4.5, 6.46, 44.2], [4.5, 2.98, 42.36], [3.31, 6.54, 42.2], [3.81, 4.8, 41.01], [3.86, 1.16, 40.99], [5.61, 0.67, 39.8], [2.05, 1.87, 39.63], [5.51, 1.88, 37.79], [1.95, 0.68, 37.63], [3.69, 1.18, 36.44], [3.75, 4.81, 36.41], [4.21, 6.57, 35.21], [3.01, 2.99, 35.07], [3.03, 6.45, 33.19], [4.21, 2.83, 33.06], [3.82, 4.61, 31.9], [3.63, 1.1, 31.76], [1.93, 1.5, 30.47], [5.49, 0.05, 30.84], [5.64, 3.71, 46.51], [2.02, 4.99, 46.93], [0.33, 4.71, 45.59], [0.16, 1.06, 45.54], [6.88, 6.47, 44.35], [0.92, 2.87, 44.2], [0.92, 6.56, 42.36], [6.89, 2.96, 42.2], [0.23, 1.22, 41.01], [0.28, 4.74, 40.99], [2.03, 4.25, 39.8], [5.63, 5.45, 39.63], [1.93, 5.46, 37.79], [5.53, 4.26, 37.63], [0.11, 4.76, 36.44], [0.16, 1.23, 36.41], [0.63, 2.98, 35.22], [6.6, 6.58, 35.06], [6.59, 2.84, 33.22], [0.63, 6.47, 33.05], [0.2, 1.05, 31.82], [0.04, 4.66, 31.88], [5.53, 4.91, 30.49], [1.92, 3.96, 30.74]], "largest_force_eV_per_A": 0.067}, "notes_on_the_results": {"warnings": ["Gd₂Ti₂O₇'s bare levels, and so the dipole, are those of its partly filled plane, and may be far from a real surface's. So may the line-up, where the crystals hardly bond."]}, "run_times": ["structure search with the learned potential PET-MAD and D3 (136 atoms): 483 s on 16 vCPUs (AMD EPYC).", "r²SCAN+rVV10 potentials and edges of a bulk crystal in our DFT code (22 atoms): 9 s on 16 vCPUs (AMD EPYC).", "HSE06 band edges of a bulk crystal in our DFT code (22 atoms): 91 s on 60 vCPUs (AMD EPYC).", "r²SCAN+rVV10 potentials and edges of a bulk crystal in our DFT code (24 atoms): 7 s on 16 vCPUs (AMD EPYC).", "HSE06 band edges of a bulk crystal in our DFT code (24 atoms): 18 s on 60 vCPUs (AMD EPYC).", "r²SCAN+rVV10 relaxation of a slab in our DFT code, 4 runs (88 to 136 atoms): 133 to 1,703 s each on 16 vCPUs (AMD EPYC, Intel Xeon).", "r²SCAN+rVV10 single point of a slab in our DFT code, 4 runs (88 to 136 atoms): 294 to 2,072 s each on 16 vCPUs (Intel Xeon).", "r²SCAN+rVV10 relaxation of a slab in our DFT code (48 atoms): 22 s on 16 vCPUs (AMD EPYC).", "r²SCAN+rVV10 single point of a slab in our DFT code (48 atoms): 38 s on 16 vCPUs (Intel Xeon)."]}